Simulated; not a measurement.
{"formula": "Ca2La3Sn4", "space_group": "P2_1/c", "property": "orbital make-up of the electronic states", "method": {"name": "r²SCAN, with Löwdin's projections of the states", "program": "our DFT code", "known_error": "In our tests on 61 crystals, our DFT code and VASP agreed within 0.05 eV on a centre and 1 point on a share nine times in ten, but another choice of orbitals often changes a share by 10 to 60% of itself, and typically moves a centre by 0.1 eV, or by 0.3 for an early metal's d and 0.7 for a metal's p."}, "notes": ["Our DFT code projects the states on free atoms' orbitals, made orthogonal by Löwdin's method, and our own script averages over energy, so counts and shares are approximate.", "A shell's centre is the mean energy of the middle 80% of its filled states, over all its element's atoms, and its marks are the means around their 10% and 90% points. Its count includes its share of the bonds, so a formally empty shell has one too.", "Energies are from the Fermi level, and states are counted down to −12 eV, or −17 for La 5d, Sn 5s and Sn 5p. A shell may have gaps between its marks, so its centre is a mean and needn't be a level. Weight in a distant band can pull a mark far out, and the centre too.", "Densities of states are of both spins, and are converged to about 5%, except beside narrow peaks and in dips. Those at the Fermi level are averaged over about 0.1 eV, so beside a steep edge they take in its tail.", "The rest of the states lies in shells that aren't named, such as most elements' outer s, or in no orbital, as between the atoms. Most metals' empty p shells aren't projected on, so their neighbours' counts and shares take in part of that weight.", "The empty d shell of Ca is projected on for the shares, and not for the counts.", "The d shells of Ca and La are wide enough to take in part of the neighbours' states, so their weight in the filled states and at the Fermi level can be too high.", "The f shell of La is empty in the free atom, so its count is mixed in from other states, and its weight in the filled states and at the Fermi level depends much on the projection.", "These states are calculated without spin–orbit coupling, which would split Sn 5p.", "The remaining notes are on the crystal's structure and ground state.", "r²SCAN can give a metal moments that are too large, or that the real one lacks, and can choose the wrong order."], "caution": "The crystal's structure or ground state is in some doubt; see the notes after the results.", "structure": {"cell": {"a": 8.625, "b": 8.768, "c": 8.284, "beta": 105.74}, "sites": [["Ca", "4e", 0.3029, 0.1915, 0.4185], ["La", "2a", 0, 0, 0], ["La", "4e", 0.2586, 0.6707, 0.2467], ["Sn", "4e", 0.0076, 0.1263, 0.6247], ["Sn", "4e", 0.4124, 0.529, 0.6337]], "relaxed_in": "r²SCAN", "starting_structure": "a guess, made by putting other elements into a known structure and scaling its cell"}, "values": {"filled_shells": {"La 5d": {"electrons_per_atom": 2.1, "centre_eV": -1.96, "lower_mark_eV": -6.0, "upper_mark_eV": -0.4}, "La 4f": {"electrons_per_atom": 0.1, "centre_eV": -1.28, "lower_mark_eV": -3.8, "upper_mark_eV": -0.4}, "Sn 5s": {"electrons_per_atom": 1.4, "centre_eV": -7.13, "lower_mark_eV": -8.2, "upper_mark_eV": -5.4}, "Sn 5p": {"electrons_per_atom": 3.2, "centre_eV": -1.79, "lower_mark_eV": -3.4, "upper_mark_eV": -0.7}}, "states_at_the_fermi_level_per_eV_per_atom": 0.52, "mean_states_per_eV_per_atom_in_ranges_from_the_fermi_level": {"−1.5 to 0 eV": 0.69, "−0.3 to 0 eV": 0.36, "0 to 0.3 eV": 0.73, "0 to 1.5 eV": 0.83}, "shares_at_the_fermi_level_percent": {"La 5d": 54, "Sn 5p": 22, "Ca 3d": 11, "La 4f": 4, "Sn 5s": 2, "the rest": 7}, "states_at_the_fermi_level_per_eV_per_atom_of_its_element": {"Ca 3d": 0.25, "La 5d": 0.85, "La 4f": 0.065, "Sn 5s": 0.02, "Sn 5p": 0.26}}, "ground_state": {"method": "r²SCAN", "program": "our DFT code", "energy_above_hull_meV_per_atom": 94, "magnetic_order": "ferromagnetic", "kind_of_order_is_decided_in_this_method": false}, "notes_on_the_results": {"notes": ["Within 1.5 eV of the Fermi level the density of states, per eV and atom and averaged over about 0.1 eV, is highest (1.48) at the upper end of that range. Within 1.5 eV of the Fermi level it is lowest (0.15) at −0.35 eV.", "The remaining notes are on the crystal's structure and ground state.", "The magnetic order is undecided, since a rougher run with opposed spins, which are slight within the atomic spheres, ended near or below parallel spins and wasn't followed up."]}, "run_times": {"this_property": ["Our DFT code, r²SCAN single point with density of states, 2 runs (18 atoms, 100 k-points, 576-point k-mesh for the density of states, spin-polarised): 15 min each on 16 vCPUs (AMD EPYC).", "Of these, the runs added for the analysis of the shells (methods run: r²SCAN) used 3.9 vCPU-hours.", "Of these, the runs added for the analysis of the Fermi level (methods run: r²SCAN) used 4.0 vCPU-hours.", "A calculation may also rest on runs that weren't added for it."]}}